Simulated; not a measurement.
{"property": "how strain changes a point defect's energies", "host": "α-Al2O3", "formula": "Al2O3", "defect": "C on a site of O paired with N on a site of O", "symbol": "C_O–N_O", "method": "Plane-wave PAW DFT, in a supercell of 190 sites with one k-point away from Γ, Gaussian smearing of 0.01 eV and no symmetry, at 0 K and without vibrations, dispersion or spin–orbit coupling. Each charge starts from its own lowest site, structure and spin, which a search of many sites, rebonded shapes and random moves had found in r²SCAN and HSE06, without strain and with an older build. HSE06 relaxed the atoms to 0.005 eV/Å without strain, and to 0.01 at each strain of the series. DD-r²SCAN and r²SCAN each moved the atoms again, without strain. Each method has its own lattice and elastic constants, and its cutoff's middle is 510 eV in HSE06, 570 eV in DD-r²SCAN and 570 eV in r²SCAN. DD-r²SCAN is a dielectric-dependent global hybrid on r²SCAN, whose 32.2% of exact exchange is the inverse of r²SCAN's optical permittivity. G₀W₀ gives only the slope of the host's gap, on r²SCAN's orbitals and lattice and among 4×4×4 k-points. Each relaxed cell was searched for lower electronic states, with an open shell's net spin held. A strained one starts from the unstrained structure and magnetic order, so another form may come lower under strain. Dipoles come from the stress less the perfect supercell's, averaged over the defect's own symmetry. Charged formation energies have Kumagai and Oba's correction, with r²SCAN's static permittivity and its slope in the strain. Their dipoles take the band edge's own slope, in place of the program's estimated offset.", "known_error": "Against measurements, and as a share of their mean size, HSE06 missed the volumes of 12 dopants in Si, Ge, GaAs and diamond by 20% on average, the pressure shifts of 16 levels in Si, Ge, GaAs and InP by 19%, and the traceless dipoles of 6 defects in Si and diamond by 26%, with every clear sign right. Most of those levels' shifts are largely the band's own. No other host was checked, and so no oxide or nitride.", "definitions": "Strain and stress are positive in tension. The conventional cell's a lies along x and its b in the plane of x and y, and tensors are listed as xx, yy, zz, yz, xz and xy. The elastic dipole is minus the formation energy's slope in the strain, with the atoms' chemical potentials fixed. The relaxation volume is that energy's slope in the pressure, where 1 Å³ is 6.24 meV/GPa. It's the crystal's change of volume at a fixed number of sites. An atom's listed neighbours are only its nearest, and may leave out bonds that are over about a tenth longer. A charged defect's values depend on where its electrons go, and have the Fermi level tied to the valence band's top unless they name the conduction band. Where a strain splits either edge, dipoles and slopes take its mean, while the series takes the highest valence state and the lowest conduction one. Under biaxial strain the crystal is a film on the named plane with a free face, and under uniaxial stress a bar along the named direction with free sides, both by linear elasticity. Slopes are for the printed orientation under each equivalent plane or direction. The series takes at each sign the one that lowers the energy most, as if the defect could turn. Each charge is oriented and turned by itself, so the difference of two charges' printed slopes needn't be a level's. The values hold only for the printed form and its copies under the host's symmetry. Any form on an unlike site or along an unlike bond wasn't strained, though it can lie close in energy and have slopes of the other sign.", "notes": ["At the charge +1: Another spin lay close in the search, so the spin is uncertain.", "By the search it can also take the charge -3, -2, +2, +3 and +5, at which it wasn't strained.", "All the methods share a supercell and k-point that needn't have the host's symmetry. Where an unpaired electron has nearly equal orbitals to choose from, that can pick one or turn the dipole."], "host_crystal": {"space_group": "R-3c", "a_b_c_Å": {"HSE06": [4.753, 4.753, 12.98], "DD-r²SCAN": [4.719, 4.719, 12.89], "r²SCAN": [4.759, 4.759, 12.996]}, "volume_per_atom_Å3": {"HSE06": 8.46, "DD-r²SCAN": 8.29, "r²SCAN": 8.5}, "bulk_modulus_GPa": {"HSE06": 258, "DD-r²SCAN": 277, "r²SCAN": 255}, "elastic_constants_in_HSE06_GPa": {"C11": 500, "C12": 166, "C13": 121, "C14": 21, "C24": -21, "C33": 503, "C44": 150, "C56": 21, "C66": 167}, "band_gap_eV": {"HSE06": 8.17, "DD-r²SCAN": 10.51, "r²SCAN": 7.15}, "gap_under_pressure_meV_per_GPa": {"HSE06": 51.3, "DD-r²SCAN": 50.2, "r²SCAN": 49.6, "G₀W₀": 56.8}, "dipole_to_add_per_unit_charge_for_the_conduction_band_in_HSE06_eV": [17.6, 17.6, 5.3, 0.0, 0.0, 0.0]}, "states": [{"charge": 1, "net_spin_μB": 2, "structure_in_HSE06": {"point_group_within_0.04_Å": "1", "in_words": "One C has 1 N at 1.37 Å and 2 Al at 2.02 Å, and lies 0.73 Å from a site of O, which in the perfect crystal has 4 neighbours at a mean 1.91 Å. One N has 1 C at 1.37 Å and 2 Al at 1.90 to 1.96 Å, and lies 0.71 Å from a site of O, which in the perfect crystal has 4 neighbours at a mean 1.91 Å. The largest moments, in μB, are 0.84 on C, 0.37 on N, 0.11 on Al and 0.10 on Al.", "nearest_atoms_Å": ["N -0.42 0.02 0.54", "C 0.42 -0.02 -0.54", "Al 0.18 1.80 0.30", "Al 0.14 -1.26 1.91", "Al 0.00 -1.34 -2.00"]}, "Bader_charges_and_volumes_in_HSE06": "C -0.71 e and 11.6 Å³; N -1.80 e and 12.3 Å³; the perfect host's Al +2.59 e and 3.1 Å³; the perfect host's O -1.72 e and 12.0 Å³", "elastic_dipole_eV": {"HSE06": [8.3, 12.8, 12.7, 1.8, 6.8, 0.0], "DD-r²SCAN": [8.9, 13.8, 13.3, 1.9, 7.3, -0.1], "r²SCAN": [8.4, 12.8, 12.9, 1.7, 6.8, 0.0]}, "relaxation_volume_Å3": {"HSE06": 7.1, "DD-r²SCAN": 7.0, "r²SCAN": 7.2}, "relaxation_volume_with_the_Fermi_level_at_the_conduction_band_Å3": {"HSE06": 15.3, "DD-r²SCAN": 15.0, "r²SCAN": 15.1}, "slopes_of_the_formation_energy": {"meV_per_%_of_biaxial_strain": {"(0 0 1)": {"HSE06": -150, "DD-r²SCAN": -162, "r²SCAN": -152}}, "meV_per_%_of_strain_under_uniaxial_stress": {"[1 0 0]": {"HSE06": -20, "DD-r²SCAN": -22, "r²SCAN": -22}, "[0 1 0]": {"HSE06": -80, "DD-r²SCAN": -87, "r²SCAN": -80}, "[1 1 0]": {"HSE06": -58, "DD-r²SCAN": -62, "r²SCAN": -58}}}}, {"charge": 0, "net_spin_μB": 1, "structure_in_HSE06": {"point_group_within_0.04_Å": "1", "in_words": "One C has 1 N at 1.53 Å and 3 Al at 1.94 to 2.04 Å, and lies 0.60 Å from a site of O, which in the perfect crystal has 4 neighbours at a mean 1.91 Å. One N has 1 C at 1.53 Å and 3 Al at 1.84 to 1.95 Å, and lies 0.65 Å from a site of O, which in the perfect crystal has 4 neighbours at a mean 1.91 Å. The largest moments, in μB, are 0.50 on C.", "nearest_atoms_Å": ["N -0.48 0.02 0.60", "C 0.48 -0.02 -0.60", "Al 0.25 1.69 0.39", "Al 0.13 -1.26 1.89", "Al -0.01 -1.36 -1.91", "Al -2.21 0.13 -0.29", "Al 2.46 0.11 -0.13"]}, "Bader_charges_and_volumes_in_HSE06": "C -1.36 e and 12.7 Å³; N -1.88 e and 12.6 Å³", "elastic_dipole_eV": {"HSE06": [10.7, 14.0, 7.4, 3.4, 8.5, 2.3], "DD-r²SCAN": [11.3, 15.2, 7.6, 3.4, 9.1, 2.4], "r²SCAN": [10.8, 14.0, 7.3, 3.3, 8.6, 2.4]}, "relaxation_volume_Å3": {"HSE06": 6.6, "DD-r²SCAN": 6.5, "r²SCAN": 6.6}, "slopes_of_the_formation_energy": {"meV_per_%_of_biaxial_strain": {"(0 0 1)": {"HSE06": -212, "DD-r²SCAN": -228, "r²SCAN": -213}}, "meV_per_%_of_strain_under_uniaxial_stress": {"[1 0 0]": {"HSE06": -46, "DD-r²SCAN": -49, "r²SCAN": -48}, "[0 1 0]": {"HSE06": -76, "DD-r²SCAN": -83, "r²SCAN": -76}, "[1 1 0]": {"HSE06": -100, "DD-r²SCAN": -109, "r²SCAN": -101}}}}, {"charge": -1, "net_spin_μB": 0, "structure_in_HSE06": {"point_group_within_0.1_Å": "1", "in_words": "One C has 1 N at 1.76 Å and 4 Al at 1.90 to 2.08 Å, and lies 0.40 Å from a site of O, which in the perfect crystal has 4 neighbours at a mean 1.91 Å. One N has 1 C at 1.76 Å and 3 Al at 1.83 to 1.91 Å, and lies 0.58 Å from a site of O, which in the perfect crystal has 4 neighbours at a mean 1.91 Å.", "nearest_atoms_Å": ["N -0.54 -0.04 0.70", "C 0.54 0.04 -0.70", "Al 0.22 1.60 0.38", "Al 0.11 -1.32 1.90", "Al 0.02 -1.41 -1.82", "Al -2.20 0.07 -0.23", "Al 2.39 0.00 -0.10", "Al -0.06 1.34 -2.21"]}, "Bader_charges_and_volumes_in_HSE06": "C -2.02 e and 13.7 Å³; N -1.96 e and 13.1 Å³", "elastic_dipole_eV": {"HSE06": [14.9, 21.1, 1.6, 3.6, 8.8, 0.2], "DD-r²SCAN": [15.7, 22.3, 1.9, 3.7, 9.6, 0.2], "r²SCAN": [15.0, 20.8, 1.6, 3.3, 9.0, 0.2]}, "relaxation_volume_Å3": {"HSE06": 7.6, "DD-r²SCAN": 7.5, "r²SCAN": 7.6}, "relaxation_volume_with_the_Fermi_level_at_the_conduction_band_Å3": {"HSE06": -0.6, "DD-r²SCAN": -0.6, "r²SCAN": -0.3}, "slopes_of_the_formation_energy": {"meV_per_%_of_biaxial_strain": {"(0 0 1)": {"HSE06": -352, "DD-r²SCAN": -371, "r²SCAN": -351}}, "meV_per_%_of_strain_under_uniaxial_stress": {"[1 0 0]": {"HSE06": -77, "DD-r²SCAN": -81, "r²SCAN": -79}, "[0 1 0]": {"HSE06": -159, "DD-r²SCAN": -169, "r²SCAN": -159}, "[1 1 0]": {"HSE06": -135, "DD-r²SCAN": -142, "r²SCAN": -133}}}}], "levels": [{"transition": "(+1/0)", "above_the_valence_band_eV": {"HSE06": 3.51, "DD-r²SCAN": 4.61, "r²SCAN": 2.75}, "growth_of_its_distance_from_the_valence_band_meV_per_GPa": {"HSE06": -3, "DD-r²SCAN": -3, "r²SCAN": -3}, "growth_of_its_distance_from_the_conduction_band_meV_per_GPa": {"HSE06": 54, "DD-r²SCAN": 53, "r²SCAN": 53}}, {"transition": "(0/-1)", "above_the_valence_band_eV": {"HSE06": 4.23, "DD-r²SCAN": 5.44, "r²SCAN": 3.46}, "growth_of_its_distance_from_the_valence_band_meV_per_GPa": {"HSE06": 6, "DD-r²SCAN": 6, "r²SCAN": 6}, "growth_of_its_distance_from_the_conduction_band_meV_per_GPa": {"HSE06": 45, "DD-r²SCAN": 44, "r²SCAN": 44}}], "agreement_of_the_methods": "Each of the defect's volumes and slopes has 3 methods. Of the 19 that aren't close to zero, they agree on every sign, and their range is a median 5% of the largest size. They agree on the order of the charges' volumes.", "series_in_HSE06": {"hydrostatic_pressure": {"volume_change_%": [-1.5, 0.0, 1.5], "pressure_GPa": [3.99, 0.0, -3.74], "band_gap_eV": [8.369, 8.17, 7.973], "charge_+1": {"change_in_formation_energy_meV": [169, 0, -170], "the_same_at_the_conduction_band_meV": [368, 0, -367], "mean_distance_from_C_to_its_1_nearest_N_Å": [1.367, 1.368, 1.368], "mean_distance_from_N_to_its_1_nearest_C_Å": [1.367, 1.368, 1.368]}, "charge_0": {"change_in_formation_energy_meV": [158, 0, -160], "mean_distance_from_C_to_its_1_nearest_N_Å": [1.534, 1.535, 1.536], "mean_distance_from_N_to_its_1_nearest_C_Å": [1.534, 1.535, 1.536]}, "charge_-1": {"change_in_formation_energy_meV": [182, 0, -184], "mean_distance_from_C_to_its_1_nearest_N_Å": [1.761, 1.764, 1.767], "mean_distance_from_N_to_its_1_nearest_C_Å": [1.761, 1.764, 1.767]}, "(+1/0)_above_the_valence_band_eV": [3.503, 3.514, 3.524], "(0/-1)_above_the_valence_band_eV": [4.25, 4.227, 4.203]}, "biaxial_strain_on_(0 0 1)": {"strain_%": [-2.0, -1.0, 0.0, 1.0, 2.0], "stress_GPa": [-13.01, -6.29, 0.0, 5.88, 11.37], "volume_change_per_unit_strain": 1.52, "band_gap_eV": [8.594, 8.408, 8.17, 7.843, 7.519], "rise_of_the_valence_top_beyond_its_mean_slope_meV": [222, 88, 0, -2, -6], "charge_+1": {"change_in_formation_energy_meV": [512, 235, 0, -153, -314], "the_same_at_the_conduction_band_meV": [936, 473, 0, -480, -965], "mean_distance_from_C_to_its_1_nearest_N_Å": [1.369, 1.368, 1.368, 1.367, 1.366], "mean_distance_from_N_to_its_1_nearest_C_Å": [1.369, 1.368, 1.368, 1.367, 1.366]}, "charge_0": {"change_in_formation_energy_meV": [420, 211, 0, -213, -428], "mean_distance_from_C_to_its_1_nearest_N_Å": [1.534, 1.535, 1.535, 1.536, 1.535], "mean_distance_from_N_to_its_1_nearest_C_Å": [1.534, 1.535, 1.535, 1.536, 1.535]}, "charge_-1": {"change_in_formation_energy_meV": [490, 267, 0, -349, -692], "mean_distance_from_C_to_its_1_nearest_N_Å": [1.77, 1.765, 1.764, 1.762, 1.76], "mean_distance_from_N_to_its_1_nearest_C_Å": [1.77, 1.765, 1.764, 1.762, 1.76]}, "(+1/0)_above_the_valence_band_eV": [3.422, 3.49, 3.514, 3.455, 3.4], "(0/-1)_above_the_valence_band_eV": [4.296, 4.283, 4.227, 4.09, 3.962]}, "uniaxial_stress_along_[1 0 0]_unless_another_is_named": {"strain_%": [-1.0, 0.0, 1.0], "stress_GPa": [-4.3, 0.0, 4.23], "volume_change_per_unit_strain": 0.53, "band_gap_eV": [8.242, 8.17, 8.053], "rise_of_the_valence_top_beyond_its_mean_slope_meV": [40, 0, 0], "charge_+1": {"direction": ["[1 0 0]", null, "[0 1 0]"], "change_in_formation_energy_meV": [58, 0, -81], "the_same_at_the_conduction_band_meV": [130, 0, -198], "mean_distance_from_C_to_its_1_nearest_N_Å": [1.368, 1.368, 1.367], "mean_distance_from_N_to_its_1_nearest_C_Å": [1.368, 1.368, 1.367]}, "charge_0": {"direction": ["[1 0 0]", null, "[1 1 0]"], "change_in_formation_energy_meV": [44, 0, -101], "mean_distance_from_C_to_its_1_nearest_N_Å": [1.535, 1.535, 1.536], "mean_distance_from_N_to_its_1_nearest_C_Å": [1.535, 1.535, 1.536]}, "charge_-1": {"direction": ["[1 0 0]", null, "[0 1 0]"], "change_in_formation_energy_meV": [34, 0, -158], "mean_distance_from_C_to_its_1_nearest_N_Å": [1.762, 1.764, 1.763], "mean_distance_from_N_to_its_1_nearest_C_Å": [1.762, 1.764, 1.763]}, "(+1/0)_above_the_valence_band_eV": [3.501, 3.514, 3.494], "(0/-1)_above_the_valence_band_eV": [4.216, 4.227, 4.169]}}, "run_times": ["HSE06 relaxation and search for lower states of the perfect supercell, in the DFT code (190 atoms): 35 s on one H200.", "HSE06 relaxation and search for lower states, in the DFT code, 3 runs (190 atoms): 26 to 27 s each on one H100.", "HSE06 relaxations and searches for lower states under strain of the perfect supercell, in the DFT code (190 atoms): 43 s on one H100.", "HSE06 relaxations and searches for lower states under strain of the perfect supercell, in the DFT code, 4 runs (190 atoms): 38 to 74 s each on one H200.", "HSE06 relaxations and searches for lower states under strain, in the DFT code, 3 runs (190 atoms): 149 to 170 s each on one H100.", "DD-r²SCAN relaxation and search for lower states of the perfect supercell, in the DFT code (190 atoms): 36 s on one H200.", "DD-r²SCAN relaxation and search for lower states, in the DFT code, 3 runs (190 atoms): 33 to 42 s each on one H100.", "r²SCAN relaxation and search for lower states of the perfect supercell, in the DFT code (190 atoms): 118 s on 8 vCPUs (AMD EPYC).", "r²SCAN relaxation and search for lower states, in the DFT code, 3 runs (190 atoms): 184 to 256 s each on 8 vCPUs (AMD EPYC 9755)."]}